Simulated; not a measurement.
{"formula": "Ba7Bi(BO3)6", "space_group": "R-3", "property": "Bader charges", "method": {"name": "r²SCAN, with Bader's analysis of the density", "program": "our DFT code", "known_error": "In our tests on over 100 crystals, our DFT code's and VASP's mean charges of an element differed by 0.01 e in the median, and by about 0.3 e at most, in perchlorates, where our DFT code's match a calculation with all the electrons."}, "notes": ["Sites are numbered by element in the order of the structure's list, and are given only where an element's atoms differ by 0.05 e or more.", "A Bader charge is not an oxidation state: in a salt it's usually smaller, and in an alloy it also counts how the atoms share the space.", "Our own script averages the atoms' charges, and gives any maximum of the density on a bond between two like atoms of a non-metal or metalloid to those atoms.", "The values leave out spin–orbit coupling.", "The remaining notes are on the crystal's structure and ground state.", "r²SCAN can choose the wrong magnetic order, or give one to a crystal that really has none."], "caution": "The crystal's structure or ground state is in some doubt; see the notes after the results.", "structure": {"cell": {"a": 13.221, "c": 9.695}, "sites": [["Ba", "3a", 0, 0, 0], ["Ba", "18f", 0.0353, 0.4639, 0.305], ["Bi", "3b", 0, 0, 0.5], ["B", "18f", 0.0571, 0.1972, 0.2479], ["O", "18f", -0.0055, 0.745, 0.8083], ["O", "18f", 0.034, 0.1658, 0.3887], ["O", "18f", 0.0413, 0.8684, 0.1766]], "relaxed_in": "r²SCAN", "starting_structure": "a guess, made by putting other elements into another crystal's structure, and relaxing or resizing it with learned potentials"}, "values": {"mean_charges_e": {"Ba": 1.64, "Bi": 2.14, "B": 2.39, "O": -1.55}, "charges_of_unlike_sites_e": {"O1": -1.58, "O2": -1.47, "O3": -1.6}, "mean_basin_volumes_Å3": {"Ba": 24.3, "Bi": 16.2, "B": 1.7, "O": 16.3}}, "ground_state": {"method": "r²SCAN", "program": "our DFT code", "energy_above_hull_meV_per_atom": 0, "magnetic_order": "ferromagnetic", "kind_of_order_is_decided_in_this_method": false}, "notes_on_the_results": {"notes": ["The remaining notes are on the crystal's structure and ground state.", "The magnetic order is undecided, since no order with opposed spins was tried.", "In r²SCAN, a gap as narrow as this crystal's is often half the real one, or less.", "By the formula's charges, its Bi has a partly filled s shell, so in the real crystal those ions may split into two valences, and have no moments. In our tests the lowest forms of BaBiO₃, SrBiO₃ and BiO₂ had two Bi sites and no moments."]}, "run_times": {"this_property": ["Our DFT code, r²SCAN single point with Bader charges (32 atoms, 100 k-points, spin-polarised): 52 s on 16 vCPUs (AMD EPYC)."]}}